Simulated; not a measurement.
{"property": "the binding of an adsorbed atom to a step, and its effect on the step's energy", "crystal": "hcp Ru", "terrace": "(0001)", "step": "the A step (close-packed, with a square microfacet)", "guest": "C", "series": ["Adsorbed atoms at the A step (close-packed, with a square microfacet) on Ru(0001), by the guest", "C adsorbed at steps, by the surface and its step"], "method": "Plane-wave PAW DFT in VASP 6.6.1, in r²SCAN+rVV10, PBEsol and RPBE, with the datasets C and Ru (made for PBE), a cutoff of 400 eV and 0.3 eV of first-order Methfessel–Paxton smearing, from which the energies are extrapolated to none. In rVV10, b is 11.95. PBEsol relaxed the atoms, keeping their symmetry, until no force passed 0.020 eV/Å, with rough real-space projectors and 5 k-points in the whole zone. Each method's energy is a single point on that structure, stretched to the method's own bulk lattice, on 9 k-points in PBEsol and as dense a mesh in the others. The runs have no spin. There is no spin–orbit, zero-point or thermal term. No reconstruction was tried, though some real faces and edges have one. The slab is a (01-19) vicinal face of 138 atoms, about 5 layers thick with its lowest 69 atoms held, whose terraces are 10.5 Å wide on average, between A and B steps in turn. It has one guest in each 8.1 Å along the steps. All sites share that cell and k-mesh, and the single points have a dipole correction.", "definitions": "The guest was relaxed from 4 hollow, bridge and top sites in the terrace's middle, and from 7 at the step: the hollows beside its edge or its foot, which is the lower terrace's first bare row, and the edge's bridges and tops. Of those starts, 2 were stopped after at most 15 steps, while still moving and over 0.5 eV above the lowest at the same place. Starts that ended alike are listed once, and one that slid to a repeat of a terrace's site nearer to a step is left out, though it can lie lower. Up to three sites at each place, within 0.25 eV of its lowest, then had each method's single point. No vibrations were calculated, so some sites may be saddles. Sites under the surface, at kinks or in place of a host's atom weren't tried, and may lie lower. The binding is the lowest energy in the terrace's middle less the lowest at the step, so a positive one means that the guest gathers at steps. The ratio of occupancies is the Boltzmann factor of that alone, for dilute guests in equilibrium. The change in the step's energy is for moving one guest from the terraces to each 8.1 Å of step. Distances are PBEsol's, with the edge and the terrace's plane taken at the unrelaxed sites, and neighbours' coordinates are along the step, across it towards the lower terrace, and up from the terrace. A change in the work function is from the clean slab's, is converged only to about 0.04 eV, and is left out where a run's density hadn't settled enough for that.", "known_errors": "This method missed our check against 30 observations of whether a guest gathers at steps, which asked it to beat always guessing steps. The sign of r²SCAN+rVV10's binding was right in 27 of the 29 that it was run on, and PBEsol's and RPBE's in 28 of 30, exactly as many as by that guess. Every wrong sign was that of a binding within about 0.06 eV of zero, and r²SCAN+rVV10's for Fe in Pt compared unlike magnetic states. The test is weak: only two of the observed guests stay on terraces, several were seen as rows and not as single atoms, and it doesn't test the binding's size. Those counts are for our usual k-mesh. On a denser one, r²SCAN+rVV10's binding of S on Cu(100) goes from just under zero to 0.02 eV, which makes that sign wrong too. The cell's size is the largest numerical error that we found. In PBEsol tests of guests on Cu, Mo and Ru, terraces about 1.5 times as wide moved the binding by 0.01 to 0.12 eV, which is 5 to 40% of those over 0.1 eV. From five to seven layers, that of Cu in Mo ranged from 0.30 to 0.35 eV. From five to eight, that of In in Cu fell from 0.13 to 0.09 eV, though on a denser k-mesh only from 0.11 to 0.10. Denser meshes moved four guests' bindings by at most 0.02 eV (17%), but that of S on a thinner slab of Cu(100) from 0.03 to 0.06 eV. For 40 guests on Cu and Ag that we chose for their sensitivity to the mesh, one 1.4 times as dense each way as our usual one moved the bindings by a median of 0.03 eV and by at most 0.05 eV, and those over 0.1 eV by 4 to 30%. On Al, a mesh 1.7 times as dense each way as our usual one moved them by up to 0.05 eV, which took that of Ag from 0.25 to 0.20 eV (20%). Relaxing in each method moved those of In and O on Cu, which have no spin, by under 0.01 eV (5%). In r²SCAN+rVV10 it lowered that of Mo in Cu, whose moment differs between methods, by 0.03 eV (19%). Randomly moved starts found no lower site in four cases.", "binding_to_the_step_eV": {"r²SCAN+rVV10": 0.07, "PBEsol": 0.17, "RPBE": 0.03}, "agreement": "Its sign is too close to tell in at least one method, which is within 0.05 eV of zero.", "lowest_at_the_step": {"r²SCAN+rVV10": "site 3, or site 4, within 0.05 eV", "PBEsol": "site 3", "RPBE": "site 3, or site 4, within 0.05 eV"}, "check_of_the_k_mesh": "On the relaxations' mesh, which is about 1.5 times as coarse each way, PBEsol's binding changes by -5 meV (3%), and its energies relative to the terrace by up to 12 meV. The values' own mesh usually errs by much less.", "log10_of_the_ratio_of_the_best_step_site's_occupancy_to_the_best_terrace_site's": {"25 °C": {"r²SCAN+rVV10": 1.2, "PBEsol": 2.9, "RPBE": 0.6}, "200 °C": {"r²SCAN+rVV10": 0.8, "PBEsol": 1.9, "RPBE": 0.4}, "400 °C": {"r²SCAN+rVV10": 0.5, "PBEsol": 1.3, "RPBE": 0.2}}, "change_in_the_step's_energy_at_this_coverage_meV_per_ang": {"r²SCAN+rVV10": -9, "PBEsol": -22, "RPBE": -4}, "clean_A_and_B_steps_mean_energy_from_thicker_slabs_meV_per_ang": {"r²SCAN+rVV10": 229, "PBEsol": 230, "RPBE": 187}, "sites": [{"site": 1, "place": "on the terrace, in an hcp hollow", "nearest_atoms": "3 Ru of the terrace at 1.92 Å", "above_the_terrace's_plane_ang": 0.99, "energy_relative_to_the_lowest_on_the_terrace_eV": {"r²SCAN+rVV10": 0.0, "PBEsol": 0.0, "RPBE": 0.0}, "neighbours_from_the_guest_ang": ["Ru 1.42 0.83 -0.99", "Ru -1.42 0.83 -0.99", "Ru 0.00 -1.66 -0.97", "Ru 0.00 0.00 -3.10"]}, {"site": 2, "place": "on the terrace, in an fcc hollow", "nearest_atoms": "3 Ru of the terrace at 1.92 Å", "above_the_terrace's_plane_ang": 1.03, "energy_above_this_place's_lowest_in_the_relaxations_eV": {"PBEsol": 0.71}}, {"site": 3, "place": "at the step", "nearest_atoms": "2 Ru of the edge at 2.00 Å and 2 Ru of the foot at 2.02 Å", "beyond_the_edge_ang": 1.17, "above_the_edge_ang": -0.64, "energy_relative_to_the_lowest_on_the_terrace_eV": {"r²SCAN+rVV10": -0.07, "PBEsol": -0.17, "RPBE": -0.03}, "neighbours_from_the_guest_ang": ["Ru -1.39 -1.31 0.61", "Ru 1.39 -1.31 0.61", "Ru -1.37 0.45 -1.42", "Ru 1.37 0.45 -1.42", "Ru 0.00 -1.97 -1.48", "Ru 0.00 2.76 -1.54"]}, {"site": 4, "place": "at the step, in an hcp hollow", "nearest_atoms": "2 Ru of the edge at 1.91 Å and 1 Ru of the terrace at 1.93 Å", "beyond_the_edge_ang": -0.7, "above_the_edge_ang": 0.84, "energy_relative_to_the_lowest_on_the_terrace_eV": {"r²SCAN+rVV10": -0.04, "PBEsol": -0.02, "RPBE": -0.03}}, {"site": 5, "place": "at the step, in an hcp hollow", "nearest_atoms": "2 Ru of the foot at 1.93 Å and 1 Ru of the terrace at 1.98 Å", "beyond_the_edge_ang": 2.29, "above_the_edge_ang": -1.01, "energy_relative_to_the_lowest_on_the_terrace_eV": {"r²SCAN+rVV10": 0.05, "PBEsol": 0.03, "RPBE": 0.09}}, {"site": 6, "place": "at the step, in an fcc hollow", "nearest_atoms": "2 Ru of the terrace at 1.92 Å and 1 Ru of the foot at 1.93 Å", "beyond_the_edge_ang": 3.2, "above_the_edge_ang": -1.03, "energy_above_this_place's_lowest_in_the_relaxations_eV": {"PBEsol": 1.0}}, {"site": 7, "place": "at the step, in an fcc hollow", "nearest_atoms": "2 Ru of the terrace at 1.92 Å and 1 Ru of the edge at 1.93 Å", "beyond_the_edge_ang": -1.63, "above_the_edge_ang": 1.07, "energy_above_this_place's_lowest_in_the_relaxations_eV": {"PBEsol": 1.18}}, {"site": 8, "place": "at the step", "nearest_atoms": "1 Ru of the edge at 1.69 Å", "beyond_the_edge_ang": 0.81, "above_the_edge_ang": 1.46, "energy_above_this_place's_lowest_in_the_relaxations_eV": {"PBEsol": 2.44}}], "clean_slab_in_PBEsol": {"work_function_eV": 4.86, "atom_of_the_terrace": {"neighbours_within_3.1_ang": 9, "filled_d_states'_centre_relative_to_the_Fermi_level_eV": -2.71}, "atom_of_the_foot": {"neighbours_within_3.1_ang": 10, "filled_d_states'_centre_relative_to_the_Fermi_level_eV": -2.84}, "atom_of_the_edge": {"neighbours_within_3.1_ang": 7, "filled_d_states'_centre_relative_to_the_Fermi_level_eV": -2.55}}, "bulk_lattices_ang": {"r²SCAN+rVV10": {"a": 2.701, "c": 4.253}, "PBEsol": {"a": 2.687, "c": 4.235}, "RPBE": {"a": 2.728, "c": 4.299}}, "run_times": ["r²SCAN+rVV10 fit of a bulk lattice, in VASP (2 atoms): 517 s on 16 vCPUs (AMD EPYC).", "PBEsol fit of a bulk lattice, in VASP (2 atoms): 189 s on 16 vCPUs (AMD EPYC).", "RPBE fit of a bulk lattice, in VASP (2 atoms): 158 s on 16 vCPUs (AMD EPYC).", "PBEsol relaxation of a slab, in VASP, 14 runs (46 to 139 atoms): 730 to 6,585 s each on 32 vCPUs (AMD EPYC, Intel Xeon).", "PBEsol relaxation of a slab, in VASP, which ended unfinished, 6 runs (139 atoms): 3,798 to 7,255 s each on 32 vCPUs (AMD EPYC).", "PBEsol single point of a slab, in VASP, 9 runs (138 to 139 atoms): 2,111 to 5,646 s each on 32 vCPUs (AMD EPYC, Intel Xeon).", "r²SCAN+rVV10 single point of a slab, in VASP, 7 runs (139 atoms): 2,816 to 4,765 s each on 32 vCPUs (AMD EPYC, Intel Xeon).", "RPBE single point of a slab, in VASP, 7 runs (139 atoms): 2,083 to 3,265 s each on 32 vCPUs (AMD EPYC, Intel Xeon)."]}